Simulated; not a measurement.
{"reaction": "Hf(MeCp)2(CH3)2 + SiH(NH2)3 → HfH(MeCp)2(CH3) + Si(CH3)(NH2)3", "site": "SiH(NH2)3 stands for a hydride on nitride. The surface is silicon nitride.", "what": "Exchange. It breaks Hf–C and Si–H, and makes Hf–H and Si–C.", "abbreviations": {"MeCp": "methylcyclopentadienyl, C6H7"}, "about": "In area-selective deposition, unwanted growth often starts at a few sites or flaws of the surface that should stay bare. This is one first reaction at such a site, of a precursor, a fragment of one, an inhibitor, a co-reactant or a by-product. The second reactant is a small molecule that stands for one site of a surface, and its other groups only cap the bonds that would go on into the solid. It's free in the gas, so it lacks the solid's stiffness, crowding and neighbouring sites, and a cap that bends round and binds can set a value or a trend. Each molecule is taken as a monomer, though some dimerise, as many of Al's do. The entropies and rates are those of two free molecules, so they don't give a chance of sticking to a surface. The reaction was listed by rule, so the same pair may react faster in another way, and its molecules may never have been made. A complex may be held by a cap, and needn't be the lowest. Formulas show which atoms were joined at the start, and no multiple bonds.", "method": {"program": "PySCF 2.15.1, in Gaussian basis sets with density fitting. Elements beyond Kr have scalar-relativistic core potentials, and lighter ones no relativity.", "search": "The learned potential OrbMol-v2 searched each molecule's shapes, conformers and spins. It sought the path from random guesses with the bonds half made, and by drawing the free molecules together, and followed each saddle down on both sides. Isomers of one complex are taken to interconvert freely.", "structures": "The lowest few forms of each molecule and the lowest path's saddles were relaxed in ωB97X-D3(BJ), in def2-TZVP with def2-SVP on C and H. So were that path's intermediates, and the reactants' complex and the deepest one where the potential binds them by over 34 kJ/mol, in one whole spin. That functional also gave the harmonic vibrations (by finite differences), the dipoles, the Mayer bond orders and the Hirshfeld charges, whose free atoms are spherical, spin-restricted Hartree–Fock ones.", "energies": "Single points on those structures in def2-TZVPD, with no counterpoise correction. ωB97M-V is the main method, and each molecule has the spin that is lowest in it. Open shells are unrestricted, and so is a singlet saddle, pair's complex or molecule with a partly filled d shell, where ωB97X-D3(BJ) finds that lower. Those states were tested for stability only in that functional, from which the others start. The d⁰ molecules of Cr, Ru and Os were tested too, unless a doubt says otherwise, but are taken as open shells only where all four functionals prefer that by 8 kJ/mol or more, since exact exchange favours it. Other singlet molecules are restricted and untested. r²SCAN has no exact exchange, and usually puts barriers too low. Spin–orbit coupling is left out, but for the levels of free O, OH and halogen atoms, which are from separate first-order PBE0 runs in our DFT code.", "thermal_terms": "Ideal gases at 1 bar, of rigid rotors with unscaled harmonic vibrations, each in one conformer. The entropy of modes under about 100 cm⁻¹ is damped by Grimme's formula. All the methods share these terms.", "rates": "Transition-state theory from the free reactants over each saddle, with Eckart's tunnelling. That is in series with their meeting, as hard spheres 5 Å across, and with the products' parting, by detailed balance with such a meeting (or for a single product, with its falling apart at kT/h). They're forward rates, in the limit of high pressure, with any complex in a steady state. An error of 10 kJ/mol changes one eightfold at 300 °C. The shared entropies' error can be tenfold too, and isn't in the spread."}, "known_errors": ["Against measurements on small molecules, ωB97M-V missed three of our five marks. Its reaction enthalpies are off by 7 kJ/mol on average (8%) in 27 cases with no transition metal, which passed, and by 20 (24%) in 14 with one, which missed. Its 16 rates of abstraction are off threefold on average, which passed. Its 12 other rates are off twentyfold, and their changes between like cases by 106%, which missed. The worst are its only two of transition metals: Ti(NMe2)4 with NH3 is ten million times too slow, for no known reason, and Fe(CO)4 with H2, which changes spin, 20,000 times too fast. Its 20 activation energies are off by 7 kJ/mol (42%), which missed. In that order CCSD(T), which lacks that Ti case, is off by 6%, 16%, elevenfold, eightfold and 21%. Four more cases have no calculated rate. Nearly all the rates are of silanes and germanes, and none is of Mo, W, Ru, Rh or Ir, nor of an exchange between centres, a silylation, an addition to an oxo or a transfer of O.", "In 47 random cases with a rate, most of them small, a separate search from other random starts gave one over ten times higher in 1 (2%), by 300,000 times, and over ten times lower in 2.", "DFT refines only the potential's lowest saddle for a stage, unless that fails. ", "No site's model was checked against a measurement on a surface. So a small difference between two sites may be chance."], "molecules": {"Hf(MeCp)2(CH3)2": {"spin": "singlet", "reacting_bonds": ["Hf–C 2.26 Å, order 1.08"], "charges_e": ["Hf +0.53"], "dipole_D": 1.94, "symmetry_number": 2}, "SiH(NH2)3": {"spin": "singlet", "reacting_bonds": ["Si–H 1.49 Å, order 0.95"], "charges_e": ["Si +0.42"], "dipole_D": 1.11, "symmetry_number": 1}, "HfH(MeCp)2(CH3)": {"spin": "singlet", "reacting_bonds": ["Hf–H 1.86 Å, order 0.96"], "charges_e": ["Hf +0.47"], "dipole_D": 2.0, "symmetry_number": 1}, "Si(CH3)(NH2)3": {"spin": "singlet", "reacting_bonds": ["Si–C 1.87 Å, order 1.12"], "charges_e": ["Si +0.45"], "dipole_D": 0.77, "symmetry_number": 1}}, "reaction_enthalpy_at_298_K_kJ_mol": {"ωB97M-V": -20.9, "PW6B95-D3(BJ)": -18.4, "PBE0-D3(BJ)": -23.1, "r²SCAN-D4": -20.3, "range": "4.7 kJ/mol, 23% of their mean size", "signs": "agree"}, "of_which_zero_point_kJ_mol": -2.2, "reaction_entropy_at_298_K_J_mol_K": 15.2, "ωB97M-V_reaction_free_energy_at_1_bar_kJ_mol": {"100 °C": -26.3, "200 °C": -27.4, "300 °C": -28.4, "400 °C": -29.3}, "paths": [{"whole_spin": "singlet", "tries": 248, "path": "The lowest found. A lower one may exist.", "stages": [{"imaginary_mode_cm-1": "76i", "enthalpy_over_the_free_reactants_at_298_K_kJ_mol": {"ωB97M-V": 74.3, "PW6B95-D3(BJ)": 55.8, "PBE0-D3(BJ)": 61.0, "r²SCAN-D4": 66.9, "range": "18.5 kJ/mol, 29% of their mean size", "signs": "agree"}, "of_which_zero_point_kJ_mol": 14.9, "entropy_at_298_K_J_mol_K": -226.5, "parting": ["Hf–C 2.76 Å, order 0.20", "Si–H 1.70 Å, order 0.39"], "forming": ["Hf–H 1.88 Å, order 0.54", "Si–C 1.96 Å, order 0.94"], "other_bonds_between_the_two": ["Hf–Si 3.24 Å, order 0.26"], "charge_on_the_first_reactants_atoms_e": 0.19, "structure_Å": "Hf 0.00 0.00 0.00; C -0.78 -2.03 0.76; H -1.69 -2.31 0.20; H -0.06 -2.85 0.63; H -1.06 -2.02 1.83; C 1.92 -0.93 1.75; H 1.83 -1.58 0.86; H 2.61 -1.48 2.40; H 0.96 -0.95 2.29; C -1.06 0.46 3.41; H -1.20 -0.63 3.48; H -0.06 0.72 3.79; H -1.81 0.93 4.08; C -1.24 0.95 2.01; C -0.52 2.02 1.40; H 0.30 2.56 1.87; C -1.04 2.23 0.10; H -0.68 2.98 -0.61; C -2.10 1.30 -0.10; H -2.71 1.21 -1.00; C -2.21 0.52 1.06; H -2.93 -0.29 1.22; C 2.33 1.55 -2.27; H 1.94 2.53 -1.95; H 3.20 1.30 -1.65; H 2.65 1.63 -3.32; C 1.28 0.47 -2.13; C 1.52 -0.89 -1.79; H 2.50 -1.29 -1.51; C 0.31 -1.60 -1.90; H 0.17 -2.66 -1.71; C -0.71 -0.68 -2.25; H -1.76 -0.92 -2.40; C -0.10 0.59 -2.41; H -0.60 1.51 -2.71; N 3.16 2.51 1.07; H 3.25 2.73 0.09; H 2.59 3.23 1.50; Si 2.76 0.82 1.49; H 1.53 1.03 0.33; N 2.56 1.22 3.17; H 2.42 0.50 3.87; H 3.05 2.01 3.55; N 4.14 0.16 0.66; H 4.95 0.75 0.54; H 4.39 -0.81 0.73"}], "lowest_complexes_found": [{"what": "the products' complex", "enthalpy_over_the_free_reactants_at_298_K_kJ_mol": {"ωB97M-V": -55.4, "PW6B95-D3(BJ)": -59.8, "PBE0-D3(BJ)": -59.0, "r²SCAN-D4": -50.9, "range": "8.9 kJ/mol, 16% of their mean size", "signs": "agree"}, "entropy_at_298_K_J_mol_K": -202.1, "parting": ["Hf–C 4.29 Å, order 0.00", "Si–H 2.74 Å, order 0.05"], "forming": ["Hf–H 1.87 Å, order 0.90", "Si–C 1.86 Å, order 1.16"], "other_bonds_between_the_two": ["Hf–N 2.45 Å, order 0.34"], "charge_on_the_first_reactants_atoms_e": -0.07}]}], "rates": {"°C": [100, 200, 300, 400], "log10_rate_constant_cm3_per_molecule_and_s": {"ωB97M-V": [-28.7, -26.4, -24.9, -23.8], "PW6B95-D3(BJ)": [-26.1, -24.4, -23.2, -22.4], "PBE0-D3(BJ)": [-26.9, -24.9, -23.7, -22.8], "r²SCAN-D4": [-27.7, -25.6, -24.2, -23.2], "range": [2.6, 2.0, 1.7, 1.4]}, "ωB97M-V_log10_chance_per_collision": [-19.1, -16.9, -15.4, -14.4], "ωB97M-V_limited_at_300_°C_by": "a saddle", "ωB97M-V_tunnelling_factor_at_the_highest_saddle": [1.0, 1.0, 1.0, 1.0]}, "run_times": ["search over shapes, conformers and spins, with the learned potential OrbMol-v2, 2 runs (32 to 35 atoms): 305 to 327 s each on 16 vCPUs (AMD EPYC).", "ωB97X-D3(BJ) relaxations and vibrations, and single points in four functionals, in PySCF, 2 runs (32 to 35 atoms): 3,565 to 4,568 s each on 16 vCPUs (AMD EPYC).", "search over shapes, conformers and spins, with the learned potential OrbMol-v2, 2 runs (11 to 14 atoms): 30 to 54 s each on 4 vCPUs (AMD EPYC).", "ωB97X-D3(BJ) relaxations and vibrations, and single points in four functionals, in PySCF, 2 runs (11 to 14 atoms): 147 to 269 s each on 8 vCPUs (AMD EPYC).", "search for a reaction's path, with the learned potential OrbMol-v2 (46 atoms): 4,870 s on 16 vCPUs (AMD EPYC).", "ωB97X-D3(BJ) saddle search and vibrations, and single points in four functionals, in PySCF (46 atoms): 15,618 s on 32 vCPUs (AMD EPYC).", "ωB97X-D3(BJ) relaxation of a complex, its vibrations, and single points in four functionals, in PySCF (46 atoms): 14,423 s on 32 vCPUs (AMD EPYC).", "search for a reaction's path, with the learned potential OrbMol-v2 (46 atoms): 6,692 s on 32 vCPUs (AMD EPYC)."]}